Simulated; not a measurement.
{"reaction": "In(C2H5)2(CH3) + Zn(C2H5)2 → In(C2H5)3 + Zn(C2H5)(CH3)", "what": "Exchange of ligands in the gas: CH3 on In changes places with C2H5 on the Zn of Zn(C2H5)2.", "about": "One reaction of two uncharged molecules in the gas. The first is a precursor for atomic layer or chemical vapour deposition, a fragment of one or the product of its earlier exchanges, and the other a co-reactant, etchant, by-product or radical that it may meet. Such reactions run where doses overlap, and are only analogues of those on a surface. The reaction was listed by rule, so the same pair may react faster in another way, and its molecules may never have been made. Each is taken as a monomer, though some, such as BH3 and many of Al's, dimerise. Formulas show which atoms are joined, and no multiple bonds.", "method": {"program": "PySCF 2.15.1, in Gaussian basis sets with density fitting. Elements beyond Kr have scalar-relativistic core potentials, and lighter ones no relativity.", "search": "The learned potential OrbMol-v2 searched each molecule's shapes, conformers and spins. It sought the path from random guesses with the bonds half made, and by drawing the free molecules together, and followed each saddle down on both sides. Isomers of one complex are taken to interconvert freely.", "structures": "The lowest few forms of each molecule and the lowest path's saddles were relaxed in ωB97X-D3(BJ), in def2-TZVP with def2-SVP on C and H. So were that path's intermediates, and the reactants' complex and the deepest one where the potential binds them by over 34 kJ/mol, in one whole spin. That functional also gave the harmonic vibrations (by finite differences), the dipoles, the Mayer bond orders and the Hirshfeld charges, whose free atoms are spherical, spin-restricted Hartree–Fock ones.", "energies": "Single points on those structures in def2-TZVPD, with no counterpoise correction. ωB97M-V is the main method, and each molecule has the spin that is lowest in it. Open shells are unrestricted, and so is a singlet saddle, pair's complex or molecule with a partly filled d shell, where ωB97X-D3(BJ) finds that lower. Those states were tested for stability only in that functional, from which the others start. The d⁰ molecules of Cr, Ru and Os were tested too, unless a doubt says otherwise, but are taken as open shells only where all four functionals prefer that by 8 kJ/mol or more, since exact exchange favours it. Other singlet molecules are restricted and untested. r²SCAN has no exact exchange, and usually puts barriers too low. Spin–orbit coupling is left out, but for the levels of free O, OH and halogen atoms, which are from separate first-order PBE0 runs in our DFT code.", "CCSD(T)": "On restricted Hartree–Fock orbitals with a frozen core, in def2-TZVPP, plus MP2's change on going to def2-QZVPP. It isn't extrapolated to a complete basis. Transition metals' outer s and p shells, and the d shells of Ga to Br and In to I, are correlated in these valence bases with no counterpoise correction, which overbinds their saddles and complexes (by up to 26 kJ/mol, or 39%, in a few tests in MP2).", "thermal_terms": "Ideal gases at 1 bar, of rigid rotors with unscaled harmonic vibrations, each in one conformer. The entropy of modes under about 100 cm⁻¹ is damped by Grimme's formula. All the methods share these terms."}, "known_errors": ["Against measurements on small molecules, ωB97M-V missed three of our five marks. Its reaction enthalpies are off by 7 kJ/mol on average (8%) in 27 cases with no transition metal, which passed, and by 20 (24%) in 14 with one, which missed. Its 16 rates of abstraction are off threefold on average, which passed. Its 12 other rates are off twentyfold, and their changes between like cases by 106%, which missed. The worst are its only two of transition metals: Ti(NMe2)4 with NH3 is ten million times too slow, for no known reason, and Fe(CO)4 with H2, which changes spin, 20,000 times too fast. Its 20 activation energies are off by 7 kJ/mol (42%), which missed. In that order CCSD(T), which lacks that Ti case, is off by 6%, 16%, elevenfold, eightfold and 21%. Four more cases have no calculated rate. Nearly all the rates are of silanes and germanes, and none is of Mo, W, Ru, Rh or Ir, nor of an exchange between centres, a silylation, an addition to an oxo or a transfer of O.", "In 47 random cases with a rate, most of them small, a separate search from other random starts gave one over ten times higher in 1 (2%), by 300,000 times, and over ten times lower in 2.", "DFT refines only the potential's lowest saddle for a stage, unless that fails. "], "molecules": {"In(C2H5)2(CH3)": {"spin": "singlet", "reacting_bonds": ["In–C 2.16 Å, order 1.03"], "charges_e": ["In +0.58"], "dipole_D": 0.24, "symmetry_number": 2}, "Zn(C2H5)2": {"spin": "singlet", "reacting_bonds": ["Zn–C 1.96 Å, order 0.97"], "charges_e": ["Zn +0.48"], "dipole_D": 0.13, "symmetry_number": 2}, "In(C2H5)3": {"spin": "singlet", "reacting_bonds": ["In–C 2.16 Å, order 0.98"], "charges_e": ["In +0.57"], "dipole_D": 0.01, "symmetry_number": 3}, "Zn(C2H5)(CH3)": {"spin": "singlet", "reacting_bonds": ["Zn–C 1.94 Å, order 1.01"], "charges_e": ["Zn +0.48"], "dipole_D": 0.09, "symmetry_number": 1}}, "reaction_enthalpy_at_298_K_kJ_mol": {"ωB97M-V": -4.6, "PW6B95-D3(BJ)": -3.9, "PBE0-D3(BJ)": -4.2, "r²SCAN-D4": -4.0, "CCSD(T)": -3.7, "range": "0.9 kJ/mol, of values near zero", "signs": "agree"}, "of_which_zero_point_kJ_mol": -0.6, "reaction_entropy_at_298_K_J_mol_K": -2.9, "ωB97M-V_reaction_free_energy_at_1_bar_kJ_mol": {"100 °C": -3.5, "200 °C": -3.1, "300 °C": -2.8, "400 °C": -2.4}, "paths": [{"whole_spin": "singlet", "tries": 224, "path": "The lowest found, which DFT didn't confirm whole, so it has no rate. A lower one may exist.", "stages": [{"no_saddle_in_DFT": "The potential has one between the reactants' complex and the products' complex. DFT converged no saddle from it.", "electronic_energy_of_the_potentials_saddle_over_the_free_reactants_kJ_mol": {"ωB97M-V": -33.2, "PW6B95-D3(BJ)": -35.6, "PBE0-D3(BJ)": -31.0, "r²SCAN-D4": -36.5, "range": "5.5 kJ/mol, 16% of their mean size", "signs": "agree"}}], "lowest_complexes_found": [{"what": "the products' complex", "enthalpy_over_the_free_reactants_at_298_K_kJ_mol": {"ωB97M-V": -33.6, "PW6B95-D3(BJ)": -35.5, "PBE0-D3(BJ)": -29.9, "r²SCAN-D4": -36.3, "range": "6.4 kJ/mol, 19% of their mean size", "signs": "agree"}, "entropy_at_298_K_J_mol_K": -191.1, "parting": ["In–C 2.75 Å, order 0.12", "Zn–C 3.08 Å, order 0.05"], "forming": ["In–C 2.18 Å, order 0.96", "Zn–C 1.99 Å, order 0.99"], "charge_on_the_first_reactants_atoms_e": -0.06}, {"what": "the reactants' complex", "enthalpy_over_the_free_reactants_at_298_K_kJ_mol": {"ωB97M-V": -31.9, "PW6B95-D3(BJ)": -31.9, "PBE0-D3(BJ)": -28.5, "r²SCAN-D4": -34.2, "range": "5.7 kJ/mol, 18% of their mean size", "signs": "agree"}, "entropy_at_298_K_J_mol_K": -190.4, "parting": ["In–C 2.17 Å, order 1.01", "Zn–C 1.99 Å, order 0.92"], "forming": ["In–C 2.80 Å, order 0.08", "Zn–C 3.00 Å, order 0.07"], "charge_on_the_first_reactants_atoms_e": -0.08}]}], "run_times": ["search over shapes, conformers and spins, with the learned potential OrbMol-v2, 4 runs (12 to 22 atoms): 16 to 55 s each on 4 vCPUs (AMD EPYC, Intel Xeon).", "ωB97X-D3(BJ) relaxations and vibrations, and single points in four functionals, in PySCF, 3 runs (15 to 22 atoms): 303 to 1,519 s each on 8 vCPUs (AMD EPYC, Intel Xeon).", "ωB97X-D3(BJ) relaxations and vibrations, and single points in four functionals, in PySCF (12 atoms): 303 s on 4 vCPUs (Intel Xeon).", "search for a reaction's path, with the learned potential OrbMol-v2, 2 runs (34 atoms): 1,826 to 2,138 s each on 16 vCPUs (AMD EPYC).", "ωB97X-D3(BJ) saddle search and vibrations, and single points in four functionals, in PySCF (34 atoms): 33,737 s on 16 vCPUs (Intel Xeon).", "ωB97X-D3(BJ) relaxation of a complex, its vibrations, and single points in four functionals, in PySCF, 2 runs (34 atoms): 6,099 to 6,796 s each on 16 vCPUs (AMD EPYC).", "CCSD(T) in a triple-zeta basis, and MP2 in that and a quadruple-zeta one, in PySCF, 2 runs (15 to 19 atoms): 1,317 to 1,568 s each on 16 vCPUs (AMD EPYC).", "CCSD(T) in a triple-zeta basis, and MP2 in that and a quadruple-zeta one, in PySCF (22 atoms): 4,580 s on 32 vCPUs (AMD EPYC).", "CCSD(T) in a triple-zeta basis, and MP2 in that and a quadruple-zeta one, in PySCF (12 atoms): 575 s on 8 vCPUs (AMD EPYC)."]}